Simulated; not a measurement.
{"property": "nucleation of a metal on a surface: a small cluster, flat against heaped", "metal": "Re", "atoms": 6, "substrate": "bare TiC(100)", "series": ["Re clusters on bare TiC(100), by the number of atoms", "Clusters of 6 atoms on bare TiC(100), by the metal", "Clusters of 6 Re atoms, by the substrate"], "slab": "The slab was cut from the bulk crystal, with 4 atomic layers. The lowest 2 are held at the bulk's places. Its cell has 104 atoms. ", "method": "Plane-wave PAW DFT, with a dipole correction, a 3×3 k-mesh and 0.15 eV of Gaussian smearing, from which the energies are extrapolated to none. r²SCAN+rVV10 (cutoff 450 eV) chose the structures. RPBE (420 eV) and PBEsol (420 eV) relaxed those again wherever they give a value, with no wider search. All are on r²SCAN+rVV10's lattice. In the DFT code each final energy had a search for lower electronic states with collinear spins, which doesn't try every magnetic order. There is no spin–orbit, zero-point or thermal term, and no vibrations were calculated. The free atom is in each method's lowest state, which needn't be the real atom's.", "search": "The learned potentials PET-MAD-S v1.6.0 and PET-OMat-S v1.0.0 (with D3) and a third one relaxed 510 random, grown and altered starts, and any that split or came within 4.3 Å of its periodic image was dropped. r²SCAN+rVV10 at 450 eV on a 2×2 k-mesh shifted off Γ began to relax 22 of their low structures, and went on with 5, of which 3 had the full settings. A potential also chose some of the relaxations' steps, but every structure here ends on DFT's own forces (at most 0.06 eV/Å, or 0.08 in the other relaxed methods).", "definitions": "A cluster is heaped if an atom sits on top of others, or stands over 1.2 Å above one and clearly further from the slab, so an upright one counts. Any other is called flat, and can be tilted, puckered or even three-dimensional. Either may be a saddle. One under which a bond of the slab has parted counts apart, as reacted. Reactions, alloying and defects weren't searched for. But for their difference, the energies are of the lower of flat and heaped, and a positive binding is a gain.", "known_errors": "This method missed our own marks against measurements. In r²SCAN+rVV10, dimers' binding on metals had a median error of 47% (0.09 eV; always guessing the measured median gives 34%), too strong in 6 of 14, with the right sign in 10 of 11 changes over 0.1 eV. Lone atoms' binding, nearly all on metals, had a median error of 26% (0.53 eV; always guessing the measured median gives 15%), too strong in 21 of 26, with the right sign in 48 of 62 changes over 0.1 eV. Whether the flat cluster of six is the lower gave the observed wetting in 50 of 59 pairs, and wrongly said 'wets' in 9 and 'does not wet' in 0, while guessing that metals alone are wetted gets 50. No nitride, silica or passivated face was among these. A search of twice the effort from another seed, on 25 random pairs of this sort, ended over 0.1 eV lower for 8 of 129 structures and as much higher for 1 (by at most 1.2 eV, or 11% of that one's binding against free atoms). It found 6 forms that the first hadn't, and missed 3. With a denser mesh (and a metal one layer thicker) or a wider sheet, the binding per atom of 12 clusters of four against free atoms moved by at most 0.09 eV (2%). Heaped less flat moved by at most 0.11 eV (10% of its mean size), but for one case whose new search missed the lowest heap, by 2.0 eV.", "energies_eV": {"heaped less flat, for the whole cluster (positive if flat is lower)": {"r²SCAN+rVV10": 1.45, "RPBE": 1.28, "PBEsol": 1.49}, "binding per atom, against lone adatoms": {"r²SCAN+rVV10": 1.57, "RPBE": 1.49, "PBEsol": 1.6}, "binding of the last atom, against a lone adatom": {"r²SCAN+rVV10": 2.6, "RPBE": 2.45, "PBEsol": 2.71}, "energy per atom over the bulk metal": {"r²SCAN+rVV10": 1.76, "RPBE": 1.57, "PBEsol": 1.67}, "binding per atom, against free atoms": {"r²SCAN+rVV10": 6.2, "RPBE": 5.48, "PBEsol": 7.12}, "binding against two clusters, of 4 and 2 atoms": {"r²SCAN+rVV10": 2.95, "RPBE": 2.65, "PBEsol": 3.03}, "binding against two clusters, of 3 and 3 atoms": {"r²SCAN+rVV10": 4.94, "RPBE": 4.58, "PBEsol": 4.99}}, "agreement_on_the_sign": {"heaped less flat, for the whole cluster (positive if flat is lower)": "all 3 methods agree", "binding per atom, against lone adatoms": "all 3 methods agree"}, "structures_in_r²SCAN+rVV10": {"surface_cell_ang": [[11.02, 0.0], [0.0, 11.02]], "flat": {"shape": "planar", "raised_atoms": 0, "distances_between_neighbours_ang": [2.37, 2.37, 2.42, 2.46, 2.46, 2.51, 2.52, 3.18, 3.19], "each_atom's_nearest_in_the_slab_ang": ["C 1.99", "C 1.91", "C 1.97", "C 1.98", "C 1.95", "C 1.94"], "heights_over_the_clean_slab's_highest_atom_but_H_ang": [1.88, 1.76, 2.03, 2.04, 1.99, 1.99], "largest_move_of_a_slab_atom_but_H_ang": 0.25, "bader_charge_e": 0.55, "atoms'_Hirshfeld_moments_muB": [0.0, 0.1, 0.3, 0.4, 0.3, 0.3], "moment_of_the_cell_muB": 1.8, "work_function_eV": 4.43, "binding_within_the_cluster_lifted_off_and_frozen_eV": 18.74, "binding_of_that_frozen_cluster_to_the_slab_eV": 18.46, "distance_to_its_periodic_image_ang": 5.7, "atoms_from_its_middle_ang": ["Re -0.55 -0.83 -0.07", "Re 0.79 1.19 -0.19", "Re -1.42 2.23 0.09", "Re 2.61 -0.44 0.09", "Re -2.79 0.30 0.04", "Re 1.37 -2.45 0.04"], "nearest_slab_atoms_ang": ["C 0.90 1.36 -2.08", "C 1.71 -2.95 -1.80", "C -3.39 0.44 -1.81", "C -1.68 3.02 -1.70", "C 3.44 -0.38 -1.71", "C -0.82 -1.23 -2.00", "Ti -1.24 0.88 -2.12", "Ti 1.30 -0.80 -2.12", "Ti -2.97 -1.75 -2.03", "Ti -0.45 -3.41 -2.04", "Ti 0.51 3.52 -2.03", "Ti 3.05 1.83 -2.02", "Ti -3.85 2.64 -2.01", "Ti 3.92 -2.55 -2.01", "Ti -5.48 0.04 -2.01"]}, "heaped": {"shape": "three-dimensional", "raised_atoms": 1, "distances_between_neighbours_ang": [2.37, 2.42, 2.45, 2.49, 2.49, 2.5, 2.5, 2.5, 2.69], "each_atom's_nearest_in_the_slab_ang": ["C 1.92", "C 1.93", "C 1.98", "C 1.94", "Ti 3.75", "C 1.92"], "heights_over_the_clean_slab's_highest_atom_but_H_ang": [1.9, 1.97, 1.86, 1.92, 3.62, 1.94], "largest_move_of_a_slab_atom_but_H_ang": 0.19, "bader_charge_e": 0.48, "atoms'_Hirshfeld_moments_muB": [0.4, 0.6, 0.0, 0.1, 0.0, 0.1], "moment_of_the_cell_muB": 1.3, "work_function_eV": 3.93, "binding_within_the_cluster_lifted_off_and_frozen_eV": 19.03, "binding_of_that_frozen_cluster_to_the_slab_eV": 16.73, "distance_to_its_periodic_image_ang": 6.8, "atoms_from_its_middle_ang": ["Re 0.91 -1.29 -0.30", "Re 2.27 0.80 -0.23", "Re -1.27 -0.07 -0.34", "Re 0.23 2.16 -0.29", "Re 0.42 0.46 1.42", "Re -2.55 -2.07 -0.26"], "nearest_slab_atoms_ang": ["C -3.19 -2.49 -2.02", "C 1.08 -1.71 -2.17", "C 2.81 0.91 -2.08", "C 0.19 2.66 -2.16", "C -1.50 0.10 -2.30", "Ti -1.04 -2.18 -2.30", "Ti 0.58 0.48 -2.33", "Ti -3.66 -0.32 -2.25", "Ti -1.99 2.23 -2.30", "Ti 3.26 -1.27 -2.28", "Ti 2.39 3.11 -2.27", "Ti 1.53 -3.84 -2.31", "Ti -2.76 -4.68 -2.31", "Ti -0.22 4.76 -2.33"]}}, "lone_adatom": {"binding_against_the_free_atom_eV": {"r²SCAN+rVV10": 4.63, "RPBE": 3.98, "PBEsol": 5.51}, "in_r²SCAN+rVV10": {"each_atom's_nearest_in_the_slab_ang": ["C 1.89, C 1.89"], "heights_over_the_clean_slab's_highest_atom_but_H_ang": [1.54], "largest_move_of_a_slab_atom_but_H_ang": 0.36, "bader_charge_e": 0.38, "atoms'_Hirshfeld_moments_muB": [0.0], "moment_of_the_cell_muB": 0.0, "work_function_eV": 3.92}}, "free_atom's_unpaired_electrons": {"r²SCAN+rVV10": 5.0, "RPBE": 5.0, "PBEsol": 5.0}, "bulk_metal_cohesive_energy_eV": {"r²SCAN+rVV10": 7.96, "RPBE": 7.04, "PBEsol": 8.79}, "clean_slab_in_r²SCAN+rVV10": {"work_function_eV": 4.5}, "other_runs": "Those of the lone adatom, the clean slab and the other references are in this pair's record of two atoms, and each smaller cluster's in its own.", "run_times": ["relaxations with a learned potential, and not DFT, 5 runs (110 atoms): 1 to 22 s each on one shared H100.", "search for a cluster's structures on the learned potential PET-MAD-S v1.6.0 (110 atoms): 675 s on 8 vCPUs (AMD EPYC).", "search for a cluster's structures on the learned potential PET-OMat-S v1.0.0 (110 atoms): 390 s on 8 vCPUs (Intel Xeon).", "r²SCAN+rVV10 points of a first look at a cluster, in the DFT code, 10 runs (110 atoms): 15 to 35 s each on one H100.", "r²SCAN+rVV10 points of a first look at a cluster (first steps chosen on PET-MAD-S v1.6.0, corrected to them), in the DFT code, 5 runs (110 atoms): 22 to 32 s each on one H100.", "r²SCAN+rVV10 points of a first look at a cluster (first steps chosen on PET-OMat-S v1.0.0, corrected to them), in the DFT code, 7 runs (110 atoms): 21 to 39 s each on one H100.", "r²SCAN+rVV10 points that relax a cluster (first steps chosen on PET-MAD-S v1.6.0, corrected to them), in the DFT code (110 atoms): 31 s on one H100.", "r²SCAN+rVV10 points that relax a cluster (first steps chosen on PET-OMat-S v1.0.0, corrected to them), in the DFT code, 2 runs (110 atoms): 27 to 39 s each on one H100.", "r²SCAN+rVV10 points that relax a cluster, with the search for lower states (first steps chosen on PET-MAD-S v1.6.0, corrected to them), in the DFT code (110 atoms): 82 s on one H100.", "r²SCAN+rVV10 points that relax a cluster, with the search for lower states (first steps chosen on PET-OMat-S v1.0.0, corrected to them), in the DFT code, 2 runs (110 atoms): 62 to 63 s each on one H100.", "RPBE points that relax a cluster, with the search for lower states (first steps chosen on PET-MAD-S v1.6.0, corrected to them), in the DFT code (110 atoms): 42 s on one H100.", "PBEsol points that relax a cluster, with the search for lower states (first steps chosen on PET-MAD-S v1.6.0, corrected to them), in the DFT code (110 atoms): 50 s on one H100.", "r²SCAN+rVV10 single points of a cluster lifted off its slab, with the search for lower states, in the DFT code, 2 runs (6 atoms): 24 to 28 s each on one H100.", "RPBE points that relax a cluster, with the search for lower states (first steps chosen on PET-OMat-S v1.0.0, corrected to them), in the DFT code (110 atoms): 49 s on one H100.", "PBEsol points that relax a cluster, with the search for lower states (first steps chosen on PET-OMat-S v1.0.0, corrected to them), in the DFT code (110 atoms): 53 s on one H100."]}